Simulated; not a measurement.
{"property": "how strain changes a point defect's energies", "host": "wurtzite GaN", "formula": "GaN", "defect": "an interstitial Ni", "symbol": "Ni_i", "method": "Plane-wave PAW DFT, in a supercell of 300 sites with one k-point at Γ, Gaussian smearing of 0.01 eV and no symmetry, at 0 K and without vibrations, dispersion or spin–orbit coupling. Each charge starts from its own lowest site, structure and spin, which a search of many sites, rebonded shapes and random moves had found in r²SCAN and HSE06, without strain. HSE06 relaxed the atoms to 0.005 eV/Å without strain, and to 0.01 at each strain of the series. DD-r²SCAN and r²SCAN each moved the atoms again, without strain. Each method has its own lattice and elastic constants, and its cutoff's middle is 510 eV in HSE06, 570 eV in DD-r²SCAN and 570 eV in r²SCAN. DD-r²SCAN is a dielectric-dependent global hybrid on r²SCAN, whose 18.4% of exact exchange is the inverse of r²SCAN's optical permittivity. G₀W₀ gives only the slope of the host's gap, on r²SCAN's orbitals and lattice and among 6×6×2 k-points, and warned that its gap or screening isn't converged. Each relaxed cell was searched for lower electronic states, with an open shell's net spin held. A strained one starts from the unstrained structure and magnetic order, so another form may come lower under strain. Dipoles come from the stress less the perfect supercell's, averaged over the defect's own symmetry. Charged formation energies have Kumagai and Oba's correction, with r²SCAN's static permittivity and its slope in the strain. Their dipoles take the band edge's own slope, in place of the program's estimated offset.", "known_error": "Against measurements, and as a share of their mean size, HSE06 missed the volumes of 12 dopants in Si, Ge, GaAs and diamond by 20% on average, the pressure shifts of 16 levels in Si, Ge, GaAs and InP by 19%, and the traceless dipoles of 6 defects in Si and diamond by 26%, with every clear sign right. Most of those levels' shifts are largely the band's own. No other host was checked, and so no oxide or nitride.", "definitions": "Strain and stress are positive in tension. The conventional cell's a lies along x and its b in the plane of x and y, and tensors are listed as xx, yy, zz, yz, xz and xy. The elastic dipole is minus the formation energy's slope in the strain, with the atoms' chemical potentials fixed. The relaxation volume is that energy's slope in the pressure, where 1 Å³ is 6.24 meV/GPa. It's the crystal's change of volume at a fixed number of sites. An atom's listed neighbours are only its nearest, and may leave out bonds that are over about a tenth longer. A charged defect's values depend on where its electrons go, and have the Fermi level tied to the valence band's top unless they name the conduction band. Where a strain splits either edge, dipoles and slopes take its mean, while the series takes the highest valence state and the lowest conduction one. Under biaxial strain the crystal is a film on the named plane with a free face, and under uniaxial stress a bar along the named direction with free sides, both by linear elasticity. Planes or directions that are alike in HSE06 are listed apart where another method tells them apart. They may be alike only by chance. Otherwise that method's state has less symmetry, or a slight distortion was averaged away in HSE06, and then which of them is singled out is arbitrary. Slopes are for the printed orientation under each equivalent plane or direction. The series takes at each sign the one that lowers the energy most, as if the defect could turn. Each charge is oriented and turned by itself, so the difference of two charges' printed slopes needn't be a level's. The values hold only for the printed form and its copies under the host's symmetry. Any form on an unlike site or along an unlike bond (basal instead of along c, or the reverse) wasn't strained, though it can lie close in energy and have slopes of the other sign.", "notes": [], "host_crystal": {"space_group": "P6_3mc", "a_b_c_Å": {"HSE06": [3.185, 3.185, 5.178], "DD-r²SCAN": [3.171, 3.171, 5.157], "r²SCAN": [3.184, 3.184, 5.184]}, "volume_per_atom_Å3": {"HSE06": 11.37, "DD-r²SCAN": 11.23, "r²SCAN": 11.38}, "bulk_modulus_GPa": {"HSE06": 199, "DD-r²SCAN": 209, "r²SCAN": 196}, "elastic_constants_in_HSE06_GPa": {"C11": 368, "C12": 134, "C13": 96, "C33": 402, "C44": 101, "C66": 117}, "band_gap_eV": {"HSE06": 3.22, "DD-r²SCAN": 3.81, "r²SCAN": 2.37}, "gap_under_pressure_meV_per_GPa": {"HSE06": 38.6, "DD-r²SCAN": 37.6, "r²SCAN": 35.7, "G₀W₀": 46.2}, "dipole_to_add_per_unit_charge_for_the_conduction_band_in_HSE06_eV": [5.9, 5.9, 11.2, 0.0, 0.0, 0.0]}, "states": [{"charge": 2, "net_spin_μB": 2, "structure_in_HSE06": {"point_group_within_0.04_Å": "3m", "in_words": "One Ni lies between the sites, with 3 N at 2.08 Å, 3 Ga at 2.29 Å, 3 N at 2.33 Å and 3 Ga at 2.62 Å. The largest moments, in μB, are 1.50 on Ni.", "nearest_atoms_Å": ["Ni 0.00 0.00 0.00", "N 1.56 -0.90 1.03", "N -1.56 -0.90 1.03", "N 0.00 1.80 1.03", "Ga 1.78 -1.03 -1.01", "Ga -1.78 -1.03 -1.01", "Ga 0.00 2.05 -1.01", "N 1.56 0.90 -1.47", "N -1.56 0.90 -1.47", "N 0.00 -1.80 -1.47", "Ga -1.67 0.96 1.78", "Ga 0.00 -1.93 1.78", "Ga 1.67 0.96 1.78"]}, "Bader_charges_and_volumes_in_HSE06": "Ni +0.93 e and 8.2 Å³; the perfect host's Ga +1.69 e and 9.1 Å³; the perfect host's N -1.69 e and 13.7 Å³", "elastic_dipole_eV": {"HSE06": [15.5, 15.5, 5.6, 0.0, 0.0, 0.0], "DD-r²SCAN": [16.2, 16.2, 5.7, 0.0, 0.0, 0.0], "r²SCAN": [16.1, 16.1, 6.4, 0.0, 0.0, 0.0]}, "relaxation_volume_Å3": {"HSE06": 9.8, "DD-r²SCAN": 9.7, "r²SCAN": 10.5}, "relaxation_volume_with_the_Fermi_level_at_the_conduction_band_Å3": {"HSE06": 22.2, "DD-r²SCAN": 21.8, "r²SCAN": 22.0}, "slopes_of_the_formation_energy": {"meV_per_%_of_biaxial_strain": {"(0 0 1)": {"HSE06": -284, "DD-r²SCAN": -295, "r²SCAN": -293}}, "meV_per_%_of_strain_under_uniaxial_stress": {"[1 0 0], [1 1 0], [0 1 0]": {"HSE06": -96, "DD-r²SCAN": -99, "r²SCAN": -99}}}}, {"charge": 1, "net_spin_μB": 1, "structure_in_HSE06": {"point_group_within_0.04_Å": "m", "in_words": "One Ni lies between the sites, with 3 N at 1.93 to 1.98 Å and 6 Ga at 2.32 to 2.45 Å. The largest moments, in μB, are 0.84 on Ni.", "nearest_atoms_Å": ["Ni 0.00 0.00 0.00", "N 0.00 1.86 0.51", "N 1.62 -1.02 0.52", "N -1.62 -1.02 0.52", "Ga 1.72 0.91 1.26", "Ga -1.72 0.91 1.26", "Ga 0.00 -2.04 1.24", "Ga 0.00 1.86 -1.54", "Ga 1.63 -1.03 -1.52", "Ga -1.64 -1.03 -1.51"]}, "Bader_charges_and_volumes_in_HSE06": "Ni +0.45 e and 9.6 Å³", "elastic_dipole_eV": {"HSE06": [13.4, 15.9, 12.2, 0.3, 0.0, 0.0], "DD-r²SCAN": [13.8, 16.6, 12.5, 0.3, 0.0, 0.0], "r²SCAN": [14.6, 16.2, 14.0, 0.0, 0.0, 0.0]}, "relaxation_volume_Å3": {"HSE06": 11.1, "DD-r²SCAN": 11.0, "r²SCAN": 12.2}, "relaxation_volume_with_the_Fermi_level_at_the_conduction_band_Å3": {"HSE06": 17.3, "DD-r²SCAN": 17.0, "r²SCAN": 17.9}, "slopes_of_the_formation_energy": {"meV_per_%_of_biaxial_strain": {"(0 0 1)": {"HSE06": -234, "DD-r²SCAN": -243, "r²SCAN": -243}}, "meV_per_%_of_strain_under_uniaxial_stress": {"[1 0 0]": {"HSE06": -63, "DD-r²SCAN": -64, "r²SCAN": -71}, "[1 1 0], [0 1 0]": {"HSE06": -88, "DD-r²SCAN": -91, "r²SCAN": -87}}}}, {"charge": 0, "net_spin_μB": 0, "structure_in_HSE06": {"point_group_within_0.1_Å": "m", "in_words": "One Ni lies between the sites, with 2 N at 1.87 to 1.89 Å, 1 Ga at 2.07 Å and 4 Ga at 2.33 to 2.48 Å. The host's other largest moves are Ga by 0.34 Å.", "nearest_atoms_Å": ["Ni 0.00 0.00 0.00", "N -0.52 1.79 0.15", "N 1.33 -1.32 0.18", "Ga 1.58 0.83 1.04", "Ga -2.01 0.76 0.92", "Ga -0.32 -2.13 0.92", "Ga -0.32 1.68 -1.78", "Ga 1.31 -1.14 -1.77"]}, "Bader_charges_and_volumes_in_HSE06": "Ni +0.07 e and 10.8 Å³", "elastic_dipole_eV": {"HSE06": [17.3, 15.5, 15.3, 0.6, 1.0, 1.6], "DD-r²SCAN": [18.7, 15.3, 15.7, 0.1, 1.3, 1.1], "r²SCAN": [18.4, 14.7, 15.7, 0.2, 1.3, 1.4]}, "relaxation_volume_Å3": {"HSE06": 12.9, "DD-r²SCAN": 12.7, "r²SCAN": 13.3}, "slopes_of_the_formation_energy": {"meV_per_%_of_biaxial_strain": {"(0 0 1)": {"HSE06": -255, "DD-r²SCAN": -264, "r²SCAN": -258}}, "meV_per_%_of_strain_under_uniaxial_stress": {"[1 0 0]": {"HSE06": -99, "DD-r²SCAN": -111, "r²SCAN": -112}, "[1 1 0]": {"HSE06": -99, "DD-r²SCAN": -90, "r²SCAN": -91}, "[0 1 0]": {"HSE06": -62, "DD-r²SCAN": -64, "r²SCAN": -58}}}}], "levels": [{"transition": "(+2/+1)", "above_the_valence_band_eV": {"HSE06": 1.26, "DD-r²SCAN": 1.71, "r²SCAN": 0.73}, "growth_of_its_distance_from_the_valence_band_meV_per_GPa": {"HSE06": 8, "DD-r²SCAN": 8, "r²SCAN": 10}, "growth_of_its_distance_from_the_conduction_band_meV_per_GPa": {"HSE06": 31, "DD-r²SCAN": 30, "r²SCAN": 25}}, {"transition": "(+1/0)", "above_the_valence_band_eV": {"HSE06": 2.38, "DD-r²SCAN": 2.68, "r²SCAN": 1.47}, "growth_of_its_distance_from_the_valence_band_meV_per_GPa": {"HSE06": 11, "DD-r²SCAN": 11, "r²SCAN": 7}, "growth_of_its_distance_from_the_conduction_band_meV_per_GPa": {"HSE06": 27, "DD-r²SCAN": 27, "r²SCAN": 29}}], "agreement_of_the_methods": "Each of the defect's volumes and slopes has 3 methods. Of the 18 that aren't close to zero, they agree on every sign, and their range is a median 7% of the largest size. They agree on the order of the charges' volumes.", "series_in_HSE06": {"hydrostatic_pressure": {"volume_change_%": [-1.5, 0.0, 1.5], "pressure_GPa": [3.09, 0.0, -2.88], "band_gap_eV": [3.341, 3.225, 3.11], "charge_+2": {"change_in_formation_energy_meV": [185, 0, -179], "the_same_at_the_conduction_band_meV": [417, 0, -409], "mean_distance_from_Ni_to_its_3_nearest_N_Å": [2.071, 2.075, 2.079]}, "charge_+1": {"change_in_formation_energy_meV": [209, 0, -204], "the_same_at_the_conduction_band_meV": [325, 0, -319], "mean_distance_from_Ni_to_its_3_nearest_N_Å": [1.972, 1.964, 1.962]}, "charge_0": {"change_in_formation_energy_meV": [242, 0, -238], "mean_distance_from_Ni_to_its_2_nearest_N_Å": [1.878, 1.878, 1.879]}, "(+2/+1)_above_the_valence_band_eV": [1.287, 1.263, 1.239], "(+1/0)_above_the_valence_band_eV": [2.415, 2.382, 2.347]}, "biaxial_strain_on_(0 0 1)": {"strain_%": [-2.0, -1.0, 0.0, 1.0, 2.0], "stress_GPa": [-9.77, -4.71, 0.0, 4.37, 8.4], "volume_change_per_unit_strain": 1.52, "band_gap_eV": [3.321, 3.282, 3.225, 3.094, 2.944], "rise_of_the_valence_top_beyond_its_mean_slope_meV": [15, 4, 0, 62, 137], "charge_+2": {"change_in_formation_energy_meV": [607, 294, 0, -158, -285], "the_same_at_the_conduction_band_meV": [799, 408, 0, -420, -847], "mean_distance_from_Ni_to_its_3_nearest_N_Å": [2.042, 2.059, 2.075, 2.091, 2.107]}, "charge_+1": {"change_in_formation_energy_meV": [493, 240, 0, -170, -322], "the_same_at_the_conduction_band_meV": [589, 297, 0, -301, -603], "mean_distance_from_Ni_to_its_3_nearest_N_Å": [1.945, 1.954, 1.964, 1.974, 1.981]}, "charge_0": {"change_in_formation_energy_meV": [508, 255, 0, -254, -504], "mean_distance_from_Ni_to_its_2_nearest_N_Å": [1.872, 1.872, 1.878, 1.886, 1.895]}, "(+2/+1)_above_the_valence_band_eV": [1.149, 1.21, 1.263, 1.251, 1.226], "(+1/0)_above_the_valence_band_eV": [2.397, 2.397, 2.382, 2.298, 2.201]}, "uniaxial_stress_along_[1 0 0]_unless_another_is_named": {"strain_%": [-1.0, 0.0, 1.0], "stress_GPa": [-3.15, 0.0, 3.02], "volume_change_per_unit_strain": 0.52, "band_gap_eV": [3.206, 3.225, 3.166], "rise_of_the_valence_top_beyond_its_mean_slope_meV": [39, 0, 36], "charge_+2": {"change_in_formation_energy_meV": [173, 0, -27], "the_same_at_the_conduction_band_meV": [135, 0, -145], "mean_distance_from_Ni_to_its_3_nearest_N_Å": [2.069, 2.075, 2.08]}, "charge_+1": {"direction": ["[1 0 0]", null, "[1 1 0]"], "change_in_formation_energy_meV": [99, 0, -73], "the_same_at_the_conduction_band_meV": [80, 0, -132], "mean_distance_from_Ni_to_its_3_nearest_N_Å": [1.974, 1.964, 2.008]}, "charge_0": {"direction": ["[0 1 0]", null, "[1 0 0]"], "change_in_formation_energy_meV": [62, 0, -117], "mean_distance_from_Ni_to_its_2_nearest_N_Å": [1.866, 1.878, 1.878]}, "(+2/+1)_above_the_valence_band_eV": [1.189, 1.263, 1.217], "(+1/0)_above_the_valence_band_eV": [2.346, 2.382, 2.338]}}, "run_times": ["HSE06 relaxation and search for lower states of the perfect supercell, in the DFT code (300 atoms): 44 s on one H100.", "HSE06 relaxation and search for lower states, in the DFT code, 3 runs (301 atoms): 45 to 71 s each on one H200.", "HSE06 relaxations and searches for lower states under strain of the perfect supercell, in the DFT code, 5 runs (300 atoms): 83 to 145 s each on one H200.", "HSE06 relaxations and searches for lower states under strain, in the DFT code, 3 runs (301 atoms): 291 to 575 s each on one H200.", "DD-r²SCAN relaxation and search for lower states of the perfect supercell, in the DFT code (300 atoms): 58 s on one H200.", "DD-r²SCAN relaxation and search for lower states, in the DFT code, 3 runs (301 atoms): 65 to 104 s each on one H200.", "r²SCAN relaxation and search for lower states of the perfect supercell, in the DFT code (300 atoms): 103 s on 32 vCPUs (AMD EPYC).", "r²SCAN relaxation and search for lower states, in the DFT code, 3 runs (301 atoms): 226 to 321 s each on 32 vCPUs (AMD EPYC, Intel Xeon)."]}